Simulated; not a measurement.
{"formula": "K2Cd2PoO6", "space_group": "C2/m", "property": "Bader charges", "method": {"name": "r²SCAN, with Bader's analysis of the density", "program": "our DFT code", "known_error": "In our tests on over 100 crystals, our DFT code's and VASP's mean charges of an element differed by 0.01 e in the median, and by about 0.3 e at most, in perchlorates, where our DFT code's match a calculation with all the electrons."}, "notes": ["A Bader charge is not an oxidation state: in a salt it's usually smaller, and in an alloy it also counts how the atoms share the space.", "Our own script averages the atoms' charges, and gives any maximum of the density on a bond between two like atoms of a non-metal or metalloid to those atoms.", "The values leave out spin–orbit coupling.", "The remaining notes are on the crystal's structure and ground state.", "Nearly all the compounds of Po from which the hull is built are copies of like elements' compounds, so a missing competing phase is likelier than usual.", "The gap of an oxide of Zn, Cd, In or tetravalent Sn in r²SCAN is often half the real one."], "structure": {"cell": {"a": 5.874, "b": 9.897, "c": 6.581, "beta": 109.2}, "sites": [["K", "4g", 0, 0.1793, 0], ["Cd", "4h", 0, 0.3365, 0.5], ["Po", "2c", 0, 0, 0.5], ["O", "4i", 0.2266, 0, 0.317], ["O", "8j", 0.2124, 0.1516, 0.6844]], "relaxed_in": "r²SCAN", "starting_structure": "a guess, made by putting other elements into another crystal's structure, with its cell estimated from like compounds, by learned potentials and a fit to DFT's volumes"}, "values": {"mean_charges_e": {"K": 0.86, "Cd": 1.28, "Po": 2.91, "O": -1.2}, "mean_basin_volumes_Å3": {"K": 19.4, "Cd": 15.1, "Po": 12.1, "O": 15.7}}, "ground_state": {"method": "r²SCAN", "program": "our DFT code", "energy_above_hull_meV_per_atom": 0, "magnetic_order": "none"}, "notes_on_the_results": {"notes": ["The basins leave out 3% of the cell, where the density is under 0.001 electrons per bohr³."]}, "run_times": {"this_property": ["Our DFT code, r²SCAN single point with Bader charges (11 atoms, 245 k-points): 29 s on 4 vCPUs (Intel Xeon)."]}}